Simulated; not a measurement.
{"property": "local vibrational modes of a defect", "host": "β-Si₃N₄", "formula": "Si3N4", "defect": "a vacancy of N paired with an interstitial H", "symbol": "v_N–H_i", "charge": "+2", "space_group_of_the_host": "P6_3/m", "series": ["Local modes of an interstitial H paired with another defect, in β-Si₃N₄", "Local modes of v_N–H_i in β-Si₃N₄, by charge", "Local modes of v_N–H_i(+2) across hosts"], "method": "Every value is calculated by DFT, and not measured, in the plane-wave PAW program VASP 6.6.1, and is in the meta-GGA r²SCAN unless it's under another method's name. The cell has 84 sites, on the lattice of r²SCAN in our DFT code, with one mean-value k-point, a cutoff of 500 eV and the PAW files H_GW, N_GW_new and Si. Its charge has a uniform background, and its forces no correction for that. Each run began with a rough one in PBEsol, from neutral atoms, whose mismatch in charge can set off a BRMIX warning there. The form and spin that it starts from were the lowest at this charge in HSE06, in a search of many sites, shapes and spins in our DFT code, on an earlier build, in which this charge is stable for some Fermi levels. That leaves out states whose carrier spreads into the host's bands. Such a search misses a lower form in about 4% of cases. r²SCAN relaxed that start, and moved the light atom (H#1) by ±0.02 Å along three axes. The other force constants began as the perfect supercell's in r²SCAN, with guessed springs for new bonds. Those that a local mode needs were then calculated, by further moves along it, until at least 95% of it lay along calculated moves. That analysis is by our own code. To compare methods, the screened hybrid HSE06 and the GGAs PBEsol and RPBE were each set to relax the defect in that cell, and to move it there along the highest of those modes, up to three (only the highest of a degenerate set), allowing for a small change in their shape. All keep that one lattice. Each method's own would change its values. There is no dispersion term, spin–orbit coupling, temperature or zero-point expansion of the lattice.", "lab_check": "For modes of H, r²SCAN passed a check against 43 measured lines, mostly stretches, in Si, Ge, III–V and II–VI compounds and oxides. Taking the anharmonic fundamental where one is given, it was 3.3% off on average and 12% at worst, and its changes between defects in one host were 15% off, with the right sign in all 61 that were over 3%. Ten of those stretches have only a harmonic value, which was 5% too high on average. With the same anharmonic shifts, HSE06 was about 4% off (mostly too high), PBEsol 6% (mostly too low) and RPBE 3%. Over both H and heavier atoms, 45 isotope shifts were 4.6% off. Most of the measured lines were read in abstracts, reviews and tables, and no mode in a gap of the host's bands was among them.", "known_error": "In 95 defects in oxides, nitrides and other crystals with wide gaps, a cell of about twice this size changed local modes by 0.5% on average and 2.6% at most, but for one that relaxed otherwise. A 2×2×2 k-mesh changed those of about 120 defects by 0.2% on average and 3% at most. Harder PAW files at 950 eV changed 115 defects' modes by 0.5% on average and 7% at most. Moving every atom changed three defects' by at most 0.2%. A mode near a band's edge can count as local in one cell and not in another, and one can be missed if it's weakly localised, above all in a gap, or if it lies mostly on a displaced neighbour. Under 1,000 cm⁻¹ HSE06's values, which come from its forces, are now and then rough. ", "definitions": "A local mode here lies outside the perfect crystal's phonon bands (over 1% above their top, or in a gap and 2.5% clear of them), and has at least 30% of its kinetic energy on the light atoms and their neighbours. The defect's other atoms may have modes of their own, which are given apart, and only where they were calculated and lie over 2% above the bands. The point group is that of the atoms within about 3 Å of the defect, to 0.05 Å. Modes that it makes degenerate are given as one, at their mean, since the cell's shape and its k-points can split them, and can lower the point group too. Wavenumbers are harmonic unless they're called anharmonic, and are for each element's commonest isotope. Whether a mode shows in infrared absorption or Raman scattering isn't calculated. A light atom's force constants and own wavenumbers are with every other atom held, along its three principal axes, and aren't lines of a spectrum. Its quartiles are those of the wavenumbers among which its kinetic energy along that axis is shared once all atoms move. Inside the host's bands these are rough, since they rest mostly on the perfect crystal's force constants, and are no sharp lines. A small v is a vacancy.", "structure_in_r²SCAN": {"shape": "One H lies between the sites, with 2 Si at 1.75 to 1.77 Å. A 3-fold site of N is empty, 0.32 Å from the H.", "point_group": "Cs", "atoms_Å": {"H#1": "0.000 0.000 0.000", "Si#2": "-1.539 0.839 -0.004", "Si#3": "1.703 0.479 0.002", "Si#4": "-0.297 -2.684 -0.002", "N#5": "1.386 2.133 0.002"}, "largest_force_left_eV/Å": 0.009}, "electrons_in_r²SCAN": {"net_spin_μB": 0, "least_gap_within_one_spin_at_the_k_point_eV": 3.3, "energies_of_other_net_spins_above_it_unrelaxed_eV": {"2 μB": 3.6}}, "top_of_the_host's_phonon_bands_in_r²SCAN": "1121 cm⁻¹, from the force constants of a perfect cell of 168 sites. Those lack the long-range field of the longest longitudinal optical waves, which may lie higher, or in a gap. Without that field a gap among the optical bands can also close, and a mode in it then isn't listed.", "local_modes": [{"r²SCAN_wavenumber_cm⁻¹": 1221, "degeneracy": 1, "lies": "9% above the host's phonon bands", "shares_of_its_kinetic_energy": {"H#1": 0.69, "N#5": 0.06}, "moves_for_a_longest_of_1": {"H#1": "-1.00 0.03 0.01", "N#5": "0.00 0.08 0.00"}, "changes_of_bonds_with_those_moves": {"H#1–Si#2": -0.89, "H#1–Si#3": 0.95}, "direction_of_H#1's_move": "90° from the c axis", "isotopes_in_r²SCAN": [{"change": "D in place of H at H#1", "no_value": "It then mixes with other modes, or no longer counts as local."}, {"change": "¹⁵N in place of ¹⁴N at N#5", "wavenumber_cm⁻¹": 1218, "shift_cm⁻¹": -2.3}], "by_method_cm⁻¹": {"r²SCAN": 1221, "HSE06": 1213, "PBEsol": 1235, "RPBE": 1256}, "methods'_range_as_%_of_their_mean": 3.5}], "light_atoms_in_r²SCAN": [{"atom": "H#1", "neighbours_Å": {"Si#2": 1.753, "Si#3": 1.769}, "angle_between_them_°": 136, "principal_axes": [{"axis": "-1.00 0.03 0.01", "force_constant_eV/Å²": 4.64, "own_wavenumber_cm⁻¹": 1119, "quartiles_cm⁻¹": [920, 1220, 1220]}, {"axis": "-0.03 -1.00 0.00", "force_constant_eV/Å²": 4.36, "own_wavenumber_cm⁻¹": 1085, "quartiles_cm⁻¹": [1110, 1110, 1110]}, {"axis": "0.01 0.00 1.00", "force_constant_eV/Å²": 3.02, "own_wavenumber_cm⁻¹": 903, "quartiles_cm⁻¹": [880, 900, 930]}], "harmonic_zero_point_energy_saved_by_D_meV": 56}], "bonds_by_method_Å": {"mean from H#1 to Si#2 and Si#3": {"r²SCAN": 1.761, "HSE06": 1.767, "PBEsol": 1.76, "RPBE": 1.744}}, "host_crystal": {"primitive_cell_Å": ["0.0000 0.0000 -2.9061", "3.8027 -6.5865 0.0000", "-7.6055 0.0000 0.0000"], "supercell_matrices": {"84 sites": [[2, 1, 0], [2, -1, -1], [-2, 0, -1]]}}, "run_times": ["r²SCAN relaxation, force constants and local modes, in VASP, in the small cell (84 atoms): 1,433 s on 16 vCPUs (AMD EPYC).", "HSE06 relaxation and displacements, in VASP, in the small cell (84 atoms): 1,234 s on 16 vCPUs (AMD EPYC).", "PBEsol relaxation and displacements, in VASP, in the small cell (84 atoms): 190 s on 16 vCPUs (AMD EPYC).", "RPBE relaxation and displacements, in VASP, in the small cell (84 atoms): 159 s on 16 vCPUs (AMD EPYC).", "r²SCAN single point at another spin, in VASP, in the small cell (84 atoms): 117 s on 16 vCPUs (AMD EPYC)."]}